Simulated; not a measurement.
{"what": "One Ar atom of 25 eV hits bare Si(100), with buckled dimers (p(2×2)), along the normal, as an ion from a plasma would", "aimed_at": "point 2 of an evenly scattered sequence", "series": "Other records change one of the energy, the projectile, the angle, the aim and the surface.", "method": "Born–Oppenheimer dynamics on r²SCAN forces from plane-wave PAW DFT in VASP, at a cutoff of 400 eV, with the PAW files Si_GW, H_GW and Ar_GW, the Γ point, Gaussian smearing of 0.08 eV and no dipole correction. Our script moved the atoms by velocity Verlet, with a varying time step. The slab was relaxed in r²SCAN, to forces of 0.04 eV/Å, and starts at rest, with no thermal or zero-point motion. The Ar arrives as a neutral atom with 25 eV far from the surface, and stands for an ion that has been neutralised on its way in. The atoms at the slab's back are on weak springs, with friction and a mass of at least 16 daltons, so that they take up the shock as a deep solid would. Atoms over 6.1 Å to the side of the first contact have a weaker friction, which takes up what would have spread sideways, unless the projectile has touched them or they're off their sites. Spin-polarised states are tried as atoms come loose. They're also tried every 70 steps while a bond is broken. If a trial's state is lower, and the atom or group that gains the moment is loose, that gets the difference back as motion, having been pulled back by too high a state. Otherwise the difference is lost. Whatever comes clear of the slab is taken out of the cell, and its energy is corrected for the rest of its way by calculating it and the slab apart. The run ends 60 fs after the last atom had 1 eV or was on its way out, or at a limit of time or steps. It goes on for up to 510 fs after the hardest collision while a halogen, or a projectile heavier than He, is driven in and most of the energy is potential, since it may then rebound. If a bond has changed, an atom other than H is over 2 Å from its place, or the slab has gained or lost an atom, it's then relaxed with its back held, which is a sudden quench.", "surface": "The slab was cut from the bulk crystal, with 7 atomic layers and an H-capped back. The lowest 2 layers and their H are held. The p(2×2) buckling stands in for the real face's closely related c(4×2). For this impact it was repeated sideways, to 2 times the area and thickened by 2.7 Å of its crystal. The cell is Si₁₄₄H₃₂, over 236 Å², and 11.9 Å thick. Here only 64 atoms count as its back, and the rest are free.", "known_errors": "This is one trajectory, and no yield or mean. The first collision changes smoothly with the aim and the energy, but what leaves and what damage stays can change wholly with a shift of a few tenths of an Å, as a real surface's vibrations would bring. The surface is undamaged, where one under a plasma is soon disordered. The electrons stay in their ground state, so an ion's neutralisation energy and any heating of the electrons are left out. Along the part of its path that lies no more than 1 Å outside the slab, Lindhard and Scharff's formula puts the projectile's loss to them at 0.7 eV (3% of its energy), which is only a rough guide for so slow an atom. The usual cells' sizes and frictions were tested with the learned potential NEP89 and a ZBL repulsion, on 780 impacts of Ar at 25 to 75 eV on 13 surfaces, against cells of about 800 to 1,500 atoms, which for the amorphous ones were wider but no deeper. The projectile's fate was the same in 97%, and the energy that it kept differed by a mean 0.4% of the impact's. Where either cell lost an atom off its top, both lost as many in about 70%. The counts of broken bonds differed by 28% of their mean. This sort of impact hasn't been checked against measurements.", "depths": "Depths count down from the host's top, which is the highest atom of its own elements in the slab at rest, outside any loose molecule, and are negative above that. Bonds are judged by distance.", "first_atoms_near_the_line_of_flight_in_r²SCAN": [{"atom": "Si", "depth_Å": 0.71, "off_the_line_by_Å": 1.31, "bonded_to": "3 Si", "its_shortest_bond_Å": 2.32}, {"atom": "Si", "depth_Å": 1.45, "off_the_line_by_Å": 0.9, "bonded_to": "4 Si", "its_shortest_bond_Å": 2.33}, {"atom": "Si", "depth_Å": 2.98, "off_the_line_by_Å": 1.6, "bonded_to": "4 Si", "its_shortest_bond_Å": 2.33}, {"atom": "Si", "depth_Å": 4.31, "off_the_line_by_Å": 1.9, "bonded_to": "4 Si", "its_shortest_bond_Å": 2.33}], "outcome_in_r²SCAN": "The Ar is reflected, and keeps 1.30 eV (5.2% of its energy). Nothing else leaves within 414 fs. Once relaxed, atoms of the slab that have moved by over 1 Å: 3 Si (the deepest began 2.7 Å beneath the host's top), of which 1 took a like atom's place. The furthest move is 4.66 Å. Bonds between its remaining atoms that are broken: 8 Si–Si. New ones: 8 Si–Si (2.27 to 2.43 Å).", "the_trajectory_in_r²SCAN": {"fs": 414, "steps": 160, "the_projectile's_greatest_depth_Å": 1.31, "its_closest_approaches_Å": {"Si": 1.71}, "falls_to_a_lower_electronic_state": ["0.04 eV at 147 fs", "0.06 eV at 360 fs"], "what_came_clear": [{"what": "Ar", "through": "the top", "clear_after_fs": 354, "kinetic_energy_far_away_eV": 1.3, "degrees_from_the_normal": 16, "turned_by_degrees": 164, "cost_of_the_rest_of_its_way_when_taken_out_eV": 0.03}], "greatest_kinetic_energy_of_one_of_the_slab's_atoms_eV": {"Si": {"in_the_trajectory": 8.99, "from_a_head-on_collision_of_two_free_atoms": 24.24}}, "where_the_energy_is_at_the_end_eV": {"the_motion_of_all_that_left": 1.3, "the_motion_of_all_that_stayed": 7.11, "potential_energy": 10.09, "taken_up_by_friction": 6.51, "lost_in_changes_of_electronic_state": 0.1, "lost_by_the_total's_error": -0.11}, "some_steps": {"columns": ["fs", "the projectile's depth, Å", "its kinetic energy, eV", "its nearest atom, Å", "the slab's kinetic energy, eV", "the potential energy, eV"], "rows": [[1.2, -2.82, 25.02, "Si 3.77", 0.0, -0.02], [7.1, -2.17, 24.92, "Si 3.17", 0.0, 0.1], [13.0, -1.52, 24.27, "Si 2.59", 0.0, 0.76], [19.1, -0.87, 21.74, "Si 2.07", 0.07, 3.23], [25.9, -0.24, 14.22, "Si 1.72", 1.41, 9.47], [27.5, -0.11, 12.21, "Si 1.71", 2.42, 10.47], [37.3, 0.43, 3.22, "Si 1.75", 12.48, 9.36], [63.4, 0.91, 0.86, "Si 2.97", 11.66, 12.55], [135.0, 1.31, 0.33, "Si 3.06", 6.35, 18.04], [219.0, 0.56, 0.74, "Si 3.10", 8.57, 13.92], [303.0, -1.16, 1.29, "Si 3.66", 8.46, 11.46], [351.0, -2.33, 1.34, "Si 4.13", 6.43, 12.38], [393.0, null, null, null, 7.32, 10.42]]}}, "the_hardest_collision": {"about": "The step with the greatest force on the projectile, before anything had left. Its potential energy counts from the slab at rest and the projectile far away, and is a single point in each method on r²SCAN's structures. ", "fs": 27.5, "depth_Å": -0.11, "nearest_atom": "Si", "distance_Å": 1.71, "r²SCAN_force_eV_per_Å": 19.8, "the_projectile's_kinetic_energy_eV": 12.21, "potential_energy_eV": {"r²SCAN": 10.47, "r²SCAN+rVV10": 10.31, "PBEsol": 9.69, "RPBE": 10.91}, "the_methods'_spread": "1.22 eV, which is 5% of the impact's energy"}, "afterwards": {"about": "The slab was relaxed in r²SCAN to forces of 0.04 eV/Å, which can leave a few tenths of an eV of strain. The lasting energy is that of this slab, and of each atom or group that was taken out, relaxed and at rest, over the untouched slab's and the free projectile's. The other methods' are single points on r²SCAN's structures. One k-point couples the damage to its periodic images, so each method's value includes +0.49 eV, by which a shifted 2×2 mesh changes r²SCAN's on the same structures.", "lasting_energy_eV (negative is downhill)": {"r²SCAN": 1.83, "r²SCAN+rVV10": 1.78, "PBEsol": 1.52, "RPBE": 1.92}, "methods_on_its_sign": "they agree", "starting_places_with_no_like_atom_within_1_Å": "2 Si", "the_furthest_moves_of_over_1_Å": ["Si from -0.84 -0.31 -1.45 to -5.12 -1.52 -2.85", "Si from -4.92 -1.51 -2.67 to -2.63 -0.50 -0.74", "Si from -1.76 -1.96 -0.01 to -0.46 -1.16 -0.69"]}, "starting_structure": {"about": "36 atoms at and beneath the first contact, relaxed in r²SCAN. All places are in Cartesian Å, with x and y from the aim, and z from the host's top. The line of flight crosses x = y = 0 at z = 1.99.", "cell": [[10.872, 10.872, 0.0], [-10.872, 10.872, 0.0], [0.0, 0.0, 25.9]], "r²SCAN_gap_on_these_k-points_eV": 0.43, "atoms": ["Si 2.77 -1.06 0.00", "Si -2.66 4.38 0.00", "Si -1.76 -1.96 -0.01", "Si 3.68 3.47 -0.01", "Si -0.20 -3.52 -0.70", "Si 5.25 1.91 -0.71", "Si -5.63 1.91 -0.71", "Si 1.21 0.50 -0.71", "Si 4.44 -0.15 -1.43", "Si -1.00 5.29 -1.43", "Si -1.00 -5.59 -1.43", "Si 1.86 -2.72 -1.43", "Si -3.57 2.72 -1.44", "Si -0.84 -0.31 -1.45", "Si 2.03 2.56 -1.45", "Si -3.41 -2.88 -1.45", "Si 0.51 3.92 -2.67", "Si 3.23 -4.23 -2.67", "Si -2.21 1.21 -2.68", "Si -4.92 -1.51 -2.67", "Si 5.95 -1.51 -2.67", "Si 0.52 -1.52 -2.98", "Si 3.24 1.20 -2.98", "Si -2.20 -4.24 -2.98", "Si -0.82 2.54 -4.08", "Si -3.59 -0.13 -4.08", "Si 4.61 -2.90 -4.08", "Si 1.90 -0.18 -4.31", "Si -0.86 -2.85 -4.31", "Si 4.57 2.58 -4.31", "Si 0.50 1.22 -5.55", "Si -2.26 -1.46 -5.55", "Si 3.29 -1.57 -5.55", "Si 0.53 -4.25 -5.55", "Si -2.15 3.87 -5.55", "Si -0.86 -0.14 -6.91"]}, "run_times": ["r²SCAN relaxation in VASP (176 atoms): 1,310 s on 32 vCPUs (Intel Xeon).", "single points of a free atom or molecule in VASP, in several spin states (r²SCAN) (1 atoms): 32 s on 16 vCPUs (AMD EPYC).", "a leg of a r²SCAN trajectory in VASP, 3 runs (177 atoms): 4,436 to 7,311 s each on 32 vCPUs (AMD EPYC, Intel Xeon).", "r²SCAN relaxation in VASP, after an impact (176 atoms): 9,310 s on 32 vCPUs (AMD EPYC).", "single points in VASP (r²SCAN, r²SCAN+rVV10, PBEsol, RPBE), 3 runs (176 to 177 atoms): 286 to 1,962 s each on 32 vCPUs (AMD EPYC, Intel Xeon).", "single points of a free atom or molecule in VASP, in several spin states (r²SCAN, r²SCAN+rVV10, PBEsol, RPBE) (1 atoms): 54 s on 16 vCPUs (AMD EPYC).", "single point in VASP (r²SCAN), 2 runs (176 atoms): 540 to 1,763 s each on 32 vCPUs (Intel Xeon).", "r²SCAN single point in VASP, with Bader's charges by critic2 (176 atoms): 283 s on 32 vCPUs (AMD EPYC)."]}